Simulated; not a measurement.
{"material": "P2₁3 CoSi(110) on Ia-3 Gd₂O₃(110)", "family": "metals on semiconductors and insulators", "design": {"substrate": "Gd2O3", "film": "CoSi", "fit": 1}, "method": "One abrupt interface between two stoichiometric slabs in vacuum, at 0 K, with the film strained to the substrate. Indices are on the axes of each space group's standard setting. Each crystal was relaxed beforehand in r²SCAN+rVV10 in VASP. The learned potential PET-MAD ranked its faces and endings, and with D3 chose the arrangement, and but for magnetic metals and some other magnets set the film's thinning and inner displacements and each slab's far face, which DFT holds as they are. r²SCAN+rVV10 in our DFT code (PAW, 480 eV, dipole correction) relaxed up to 6 Å on each side of the interface, and the same atoms of each slab alone, for up to three pairs of endings. The values are those of the pair with the highest work of separation less the cost of its two cuts, which is the potential's less what the bare slabs gain in DFT. Band edges are those of the unstrained bulk crystals in HSE06, plus any spin–orbit shift from r²SCAN in VASP, lined up by the atoms' potentials in each slab's middle, and followed to the interface along any field there.", "check_against_measurements": {"summary": "The barriers were compared with published measurements on 249 pairs, whatever face was measured and with a pair's two barriers related by its measured gap, and were 0.45 eV off for electrons and 0.53 for holes (root mean square), with the largest misses on wide gaps. Their differences between two substrates under one metal beat predicting none, though for electrons only narrowly without the gaps of over 5 eV, but those between two metals on one substrate didn't: they were 0.44 eV off against 0.38, though 70% of those measured at 0.2 eV or more had the right sign. The works were compared with those of 62 pairs, mostly from liquid drops on ceramics or glass and then raised by 28% (the median by which the solid metals' calculated surface energies exceed their liquids' measured surface tensions), and were 0.76 J/m² too high on average, most of all on nitrides, SiC and diamond, and their differences were worse than predicting none (1.04 against 0.54 J/m²). The dipole is unchecked. Where two metals' barriers were calculated to differ by 0.65 eV or more, the measured difference was typically a third of that, so a ranking of metals is the calculation's, and may not hold in real contacts. The 25 electron barriers that were calculated at 0.6 eV or less, with 1.5 eV or more for holes, were 0.5 eV too low on average. About a fifth of the library was added after this comparison: most of its magnets, ordered alloys and semimetals, every crystal of over 24 atoms, and those with Pr, Nd or a noble gas. Eleven electron barriers with those metals, seven of them Cr's, were then 0.77 eV off, or 0.43 without Cr on BN, which was 2.2 eV too low. Three more were stopped unfinished.", "properties": {"electron barrier": {"bar": "missed, with an error in a change of substrate of 0.63 eV, against a bar of 0.40 and 1.31 for predicting no change", "least_change_taken_as_resolved": "0.65 eV"}, "hole barrier": {"bar": "missed, with an error in a change of substrate of 0.80 eV, against a bar of 0.40 and 1.71 for predicting no change", "least_change_taken_as_resolved": "0.8 eV"}}, "failed": {"a barrier's change between two metals on one substrate": "an error of 0.44 eV, against a bar of 0.40 and 0.38 for predicting no change", "work of separation": "an error in a change of 1.04 J/m², against a bar of 0.45 and 0.54 for predicting no change"}}, "known_limit": "Against measurements of liquid metals on crystals with a gap, this method's works of separation did worse than predicting no change. They are those of ideal, clean faces, and can be many times the measured ones, above all on diamond, SiC and nitrides. Where our DFT code holds a lanthanide's 4f shell in the core, it uses pslibrary's PAW files with an added f projector. That projector was set by agreement with VASP, so a repeat in VASP isn't wholly independent.", "warnings": ["The 4f electrons of Gd are held in the core, as for a trivalent atom, by pslibrary's PAW files with an added f projector that was set by agreement with VASP.", "Only those faces of Gd₂O₃ that have small cells were tried, so it may have one of lower energy.", "Nothing tests how far the two crystals would react in time, or whether this interface could be grown. Other faces, endings or oxygen contents can give very different values."], "caution": "Some of these results are doubtful; see the notes after them.", "substrate": {"formula": "Gd2O3", "space_group": "Ia-3", "lattice_lengths_A": [10.717, 10.717, 10.717], "face": "(110)", "cells_in_the_ending": 1, "outer_planes_before_relaxing": "GdO₃, Gd₃O₂ at 0.4 Å, O at 0.6 Å, Gd₃O₃ at 2.1 Å", "on_the_relaxed_bare_face": "each element's outermost atom lies at a depth of 0.0 Å for O and 0.2 Å for Gd", "hse06_gap_eV": 5.39, "r2scan_rvv10_gap_without_spin_orbit_coupling_eV": 4.34, "spin_orbit_coupling_included": true, "bare_ionisation_energy_eV": 5.9, "bare_electron_affinity_eV": 0.5}, "film": {"formula": "CoSi", "space_group": "P2_13", "lattice_lengths_A": [4.376, 4.376, 4.376], "face": "(110)", "cells_in_the_ending": 1, "outer_planes_before_relaxing": "Si, CoSi at 0.6 Å, Co₂ at 1.4 Å, CoSi at 2.1 Å", "on_the_relaxed_bare_face": "each element's outermost atom lies at a depth of 0.0 Å for Si and 0.6 Å for Co", "note": "The lattice lengths are the unstrained crystal's, and the bare levels the strained film's.", "bare_work_function_eV": 5.1}, "fit": "6 cells of CoSi(110) on 2 of Gd₂O₃(110), with [1-12] along [001], in 162.4 Å² and 392 atoms; the film is strained by +0.0% and +0.0% in the plane and +0.2% along its normal", "values": {"electron_barrier_eV": 1.67, "hole_barrier_eV": 3.73, "work_of_separation_J_per_m2": 1.45, "shortest_distance_across_A": 1.68, "interface_dipole_eV": 2.93}, "standard_errors": {}, "definitions": {"electron_barrier_eV": "The substrate's conduction edge less the Fermi level.", "hole_barrier_eV": "The Fermi level less the substrate's valence edge.", "work_of_separation_J_per_m2": "The energy to part the interface into two relaxed slabs, with the film still strained.", "shortest_distance_across_A": "The shortest distance between an atom of the substrate and one of the film.", "interface_dipole_eV": "How far joining raises the film's levels against the substrate's, from where a common vacuum level puts them."}, "search": ["the learned potential PET-MAD, with D3's dispersion, relaxed 64 placings of 2 pairs of endings, and has a work of separation of 1.60 J/m² for this one", "Gd₂O₃ ends, before relaxing and in one cell of its face, in GdO₃, Gd₃O₂ at 0.4 Å, O at 0.6 Å, Gd₃O₃ at 2.1 Å", "CoSi ends, before relaxing and in one cell of its face, in Si, CoSi at 0.6 Å, Co₂ at 1.4 Å, CoSi at 2.1 Å", "CoSi is chiral, and the search may have laid it in either hand", "the potential has no spin, and was given Y in place of Gd"], "other_endings": ["in the same DFT with Gd₂O₃ ending in Gd₃O₃, GdO₃ at 0.4 Å, GdO₃ at 1.9 Å, Gd₃O₂ at 2.2 Å, which ranks 0.06 J/m² behind: electron barrier 1.86 eV, hole barrier 3.53 eV, dipole +2.94 eV and work of separation 1.39 J/m², with a bare ionisation energy of 5.69 eV for Gd₂O₃ and Si–O nearest across (its joined cell's furthest atom, of Si, moved 1.61 Å; less sure, for a rearranged joined cell)"], "bonding": "shortest distance across 1.68 Å (Si–O, the film's atom first); contacts within 1.17 times their covalent radii and 0.7 Å of both atoms' shortest: Si–O 4.3 per nm² at 1.68–1.80 Å, Co–O 0.6 per nm² at 2.25 Å, Si–Gd 4.9 per nm² at 2.76–3.51 Å, Co–Gd 8.6 per nm² at 2.85–3.68 Å", "structure": {"cell_A": [[6.187, 8.75, 0.0], [-12.375, 8.75, 0.0], [0.0, 0.0, 44.8]], "symbols": "Gd O O O Gd Gd O O O Gd O Gd O O Gd Gd O O Gd O Gd O O O Gd Gd O O O Gd O Gd O O Gd Gd O O Gd O Gd O O O Gd Gd O O O Gd O Gd O O Gd Gd O O Gd O Gd O O O Gd Gd O O O Gd O Gd O O Gd Gd O O Gd O Gd O O O Gd Gd O O O Gd O Gd O O Gd Gd O O Gd O Gd O O O Gd Gd O O O Gd O Gd O O Gd Gd O O Gd O Gd O O O Gd Gd O O O Gd O Gd O O Gd Gd O O Gd O Gd O O O Gd Gd O O O Gd O Gd O O Gd Gd O O Gd O Gd O O O Gd Gd O O O Gd O Gd O O Gd Gd O O Gd O Gd O O O Gd Gd O O O Gd O Gd O O Gd Gd O O Gd O Si Co Si Co Co Co Si Si Si Co Si Co Co Co Si Si Si Co Si Co Co Co Si Si Si Co Si Co Co Co Si Si Si Co Si Co Co Co Si Si Si Co Si Co Co Co Si Si Si Co Si Co Co Co Si Si Si Co Si Co Co Co Si Si Si Co Si Co Co Co Si Si Si Co Si Co Co Co Si Si Si Co Si Co Co Co Si Si Si Co Si Co Co Co Si Si Si Co Si Co Co Co Si Si Si Co Si Co Co Co Si Si Si Co Si Co Co Co Si Si Si Co Si Co Co Co Si Si Si Co Si Co Co Co Si Si Si Co Si Co Co Co Si Si Si Co Si Co Co Co Si Si Si Co Si Co Co Co Si Si Si Co Si Co Co Co Si Si Si Co Si Co Co Co Si Si Si Co Si Co Co Co Si Si Si Co Si Co Co Co Si Si", "substrate_atoms": 200, "positions_from_the_learned_potential_A": [[1.77, 5.19, 7.15], [5.5, 8.12, 7.12], [-7.15, 9.62, 7.08], [-8.4, 13.95, 7.2], [-7.93, 11.72, 7.35], [-1.78, 7.34, 7.35], [-5.81, 12.05, 7.49], [2.1, 3.13, 7.42], [-0.42, 5.6, 7.31], [-4.99, 9.95, 7.5], [-0.76, 8.65, 8.68], [4.45, 6.7, 8.7], [2.08, 6.52, 8.82], [-0.49, 2.3, 8.97], [-1.51, 4.33, 8.94], [-7.76, 8.74, 9.0], [-5.69, 15.15, 9.11], [-8.32, 10.93, 9.35], [-10.67, 10.77, 9.28], [-5.51, 8.86, 9.35], [-1.33, 7.49, 10.7], [-5.69, 12.04, 10.74], [-8.27, 14.42, 10.72], [-0.48, 5.33, 10.83], [1.74, 5.74, 10.92], [-4.46, 10.14, 10.91], [2.07, 3.52, 10.98], [0.83, 7.92, 11.07], [-11.51, 9.54, 11.08], [-7.92, 12.19, 11.14], [3.95, 8.74, 12.43], [-4.83, 13.26, 12.51], [-2.35, 6.8, 12.52], [-8.54, 10.62, 12.65], [-7.73, 15.31, 12.75], [1.55, 2.19, 12.75], [-0.74, 2.5, 12.84], [2.35, 6.32, 12.97], [1.74, 8.61, 12.99], [-7.04, 13.13, 13.07], [-4.45, 9.71, 14.41], [2.24, 3.55, 14.48], [-0.86, 5.19, 14.49], [-11.36, 9.63, 14.57], [-1.74, 7.38, 14.64], [-7.93, 11.76, 14.64], [0.49, 7.81, 14.72], [5.18, 7.49, 14.8], [-6.68, 9.86, 14.81], [1.35, 5.61, 14.88], [-6.93, 13.05, 16.22], [1.35, 2.32, 16.3], [-4.1, 10.89, 16.31], [2.6, 6.7, 16.44], [-7.73, 8.75, 16.54], [-1.55, 4.38, 16.54], [-8.79, 10.8, 16.63], [-2.08, 6.61, 16.76], [-7.54, 15.18, 16.78], [0.74, 4.45, 16.86], [-7.54, 11.89, 18.19], [0.49, 7.64, 18.27], [-11.36, 10.02, 18.28], [-6.68, 9.69, 18.36], [-4.45, 10.12, 18.43], [1.74, 5.74, 18.43], [5.18, 7.87, 18.5], [-5.33, 12.31, 18.59], [-8.43, 13.95, 18.6], [-1.74, 7.79, 18.67], [0.86, 4.35, 19.99], [-7.94, 8.88, 20.05], [-8.57, 11.18, 20.1], [-5.43, 14.99, 20.25], [-10.81, 10.91, 20.3], [-7.72, 15.28, 20.24], [2.37, 6.88, 20.36], [-3.85, 10.72, 20.52], [-1.33, 4.24, 20.5], [-10.15, 8.73, 20.61], [1.76, 5.29, 21.91], [5.33, 7.87, 22.02], [-7.1, 9.66, 22.05], [-8.27, 13.94, 22.02], [-7.96, 11.78, 22.21], [-1.7, 7.37, 22.12], [-5.69, 12.22, 22.31], [2.02, 3.06, 22.43], [-0.5, 5.44, 22.35], [-4.88, 10.05, 22.35], [-0.57, 8.74, 23.3], [4.4, 6.66, 23.67], [2.23, 6.63, 23.52], [-0.61, 1.93, 23.99], [-4.43, 12.99, 24.02], [-7.87, 8.76, 23.97], [-5.71, 14.95, 24.1], [-8.41, 11.11, 24.39], [-10.7, 10.71, 24.37], [-5.8, 9.54, 24.73], [-1.32, 13.94, 7.15], [-3.78, 8.12, 7.12], [2.13, 9.62, 7.08], [-5.31, 5.2, 7.2], [1.35, 11.72, 7.35], [-4.88, 16.09, 7.35], [-2.71, 3.3, 7.49], [-1.0, 11.88, 7.42], [-3.51, 14.35, 7.31], [4.29, 9.95, 7.5], [-10.04, 8.65, 8.68], [-4.83, 6.7, 8.7], [-7.2, 6.52, 8.82], [-3.58, 11.05, 8.97], [-4.6, 13.08, 8.94], [1.52, 8.74, 9.0], [-2.59, 6.4, 9.11], [0.96, 10.93, 9.35], [-1.39, 10.77, 9.28], [3.77, 8.86, 9.35], [-4.43, 16.24, 10.7], [-2.6, 3.29, 10.74], [-5.17, 5.67, 10.72], [-3.57, 14.08, 10.83], [-7.54, 5.74, 10.92], [-1.36, 1.39, 10.91], [-1.02, 12.27, 10.98], [-8.45, 7.92, 11.07], [-2.23, 9.54, 11.08], [-4.82, 3.44, 11.14], [-5.33, 8.74, 12.43], [-1.74, 4.51, 12.51], [-5.45, 15.55, 12.52], [0.74, 10.62, 12.65], [-4.64, 6.56, 12.75], [-1.55, 10.94, 12.75], [-3.83, 11.25, 12.84], [-6.93, 6.32, 12.97], [-7.54, 8.61, 12.99], [-3.95, 4.38, 13.07], [-1.35, 0.96, 14.41], [-0.86, 12.3, 14.48], [-3.95, 13.94, 14.49], [-2.08, 9.63, 14.57], [-4.83, 16.13, 14.64], [1.35, 11.76, 14.64], [-8.79, 7.81, 14.72], [-4.1, 7.49, 14.8], [2.6, 9.86, 14.81], [-7.93, 5.61, 14.88], [-3.83, 4.3, 16.22], [-1.74, 11.07, 16.3], [-1.01, 2.14, 16.31], [-6.68, 6.7, 16.44], [1.55, 8.75, 16.54], [-4.64, 13.13, 16.54], [0.49, 10.8, 16.63], [-5.18, 15.36, 16.76], [-4.45, 6.43, 16.78], [-2.35, 13.2, 16.86], [-4.45, 3.14, 18.19], [-8.79, 7.64, 18.27], [-2.08, 10.02, 18.28], [2.6, 9.69, 18.36], [-1.35, 1.37, 18.43], [-7.54, 5.74, 18.43], [-4.1, 7.87, 18.5], [-2.24, 3.56, 18.59], [-5.33, 5.2, 18.6], [-11.02, 7.79, 18.67], [-2.23, 13.13, 20.01], [1.32, 8.86, 20.03], [0.73, 11.16, 20.06], [-2.36, 6.23, 20.23], [-1.54, 10.95, 20.25], [-4.64, 6.56, 20.23], [-6.88, 6.89, 20.34], [-0.72, 1.98, 20.5], [-4.43, 13.0, 20.53], [-0.92, 8.75, 20.54], [-7.49, 5.37, 21.92], [-3.95, 7.97, 22.09], [2.2, 9.59, 21.97], [-5.05, 5.21, 22.07], [1.36, 11.72, 22.15], [-4.8, 16.13, 22.22], [-2.55, 3.4, 22.32], [-0.9, 11.88, 22.29], [-3.51, 14.23, 22.41], [4.36, 9.93, 22.2], [-10.02, 8.83, 23.56], [-4.78, 6.68, 23.64], [-6.91, 6.94, 23.33], [-3.47, 11.09, 23.59], [-1.47, 4.42, 24.01], [1.5, 8.57, 23.97], [-2.48, 6.49, 24.27], [0.97, 10.87, 24.27], [-1.42, 10.56, 23.95], [3.8, 8.89, 24.12], [2.16, 8.43, 37.72], [-3.49, 10.6, 37.15], [-1.61, 9.34, 37.16], [-1.13, 7.19, 36.51], [0.51, 9.33, 36.33], [-3.27, 8.43, 35.58], [1.03, 7.11, 35.83], [-2.61, 10.67, 35.07], [-1.03, 8.48, 34.71], [-0.4, 10.62, 34.12], [1.44, 9.3, 34.14], [2.03, 7.17, 33.47], [-2.6, 9.35, 33.22], [-0.17, 8.43, 32.58], [-2.03, 7.11, 32.59], [0.49, 10.67, 32.02], [2.03, 8.48, 31.63], [-3.5, 10.61, 31.05], [-1.64, 9.3, 31.04], [-1.05, 7.17, 30.42], [0.49, 9.35, 30.17], [-3.27, 8.43, 29.51], [1.08, 7.12, 29.51], [-2.63, 10.64, 28.92], [-1.07, 8.46, 28.53], [-0.4, 10.59, 28.05], [1.48, 9.28, 27.85], [2.0, 7.16, 27.31], [-2.54, 9.36, 27.05], [-0.21, 8.43, 26.46], [-2.22, 7.05, 25.96], [0.69, 10.75, 25.93], [-4.02, 12.8, 37.72], [2.7, 6.22, 37.15], [-7.8, 13.72, 37.16], [-7.32, 11.57, 36.51], [-5.68, 13.71, 36.33], [-9.46, 12.8, 35.58], [-5.16, 11.48, 35.83], [3.57, 6.3, 35.07], [-7.22, 12.86, 34.71], [-6.58, 14.99, 34.12], [-4.75, 13.68, 34.14], [-4.16, 11.55, 33.47], [-8.79, 13.73, 33.22], [-6.35, 12.8, 32.58], [-8.21, 11.49, 32.59], [-5.7, 15.04, 32.02], [-4.15, 12.85, 31.63], [2.69, 6.24, 31.05], [-7.82, 13.67, 31.03], [-7.25, 11.53, 30.39], [-5.7, 13.73, 30.17], [-9.45, 12.81, 29.51], [-5.12, 11.48, 29.48], [3.56, 6.26, 28.93], [-7.24, 12.81, 28.53], [-6.59, 14.95, 28.05], [-4.7, 13.67, 27.82], [-4.18, 11.53, 27.31], [-8.71, 13.7, 27.07], [-6.34, 12.8, 26.46], [-8.28, 11.51, 26.07], [-5.77, 15.03, 25.82], [2.16, 4.05, 37.72], [-3.49, 6.22, 37.15], [-1.61, 4.97, 37.16], [-1.13, 2.82, 36.51], [0.51, 4.96, 36.33], [-3.27, 4.05, 35.58], [1.03, 2.73, 35.83], [-2.61, 6.3, 35.07], [-1.03, 4.11, 34.71], [-0.4, 6.24, 34.12], [1.44, 4.93, 34.14], [-10.34, 11.55, 33.47], [-2.6, 4.98, 33.22], [-0.17, 4.05, 32.58], [-2.03, 2.74, 32.59], [0.49, 6.29, 32.02], [2.03, 4.1, 31.63], [-3.49, 6.24, 31.05], [-1.63, 4.93, 31.04], [-1.04, 2.79, 30.41], [0.5, 4.98, 30.17], [-3.26, 4.06, 29.55], [1.09, 2.73, 29.44], [-2.62, 6.33, 28.91], [-1.04, 4.12, 28.57], [-0.38, 6.25, 28.06], [1.52, 4.92, 27.81], [-10.28, 11.56, 27.25], [-2.55, 5.03, 27.14], [-0.16, 4.14, 26.51], [-2.04, 2.85, 26.57], [0.37, 6.28, 25.93], [-4.02, 8.43, 37.72], [-9.68, 10.6, 37.15], [-7.8, 9.34, 37.16], [-7.32, 7.19, 36.51], [-5.68, 9.33, 36.33], [-9.46, 8.43, 35.58], [-5.16, 7.11, 35.83], [-8.8, 10.67, 35.07], [-7.22, 8.48, 34.71], [-6.58, 10.62, 34.12], [-4.75, 9.3, 34.14], [-4.16, 7.17, 33.47], [-8.79, 9.35, 33.22], [-6.35, 8.43, 32.58], [-8.21, 7.11, 32.59], [-5.7, 10.67, 32.02], [-4.15, 8.48, 31.63], [-9.68, 10.61, 31.04], [-7.83, 9.31, 31.03], [-7.25, 7.18, 30.43], [-5.7, 9.36, 30.16], [-9.48, 8.44, 29.5], [-5.11, 7.12, 29.52], [-8.83, 10.69, 28.88], [-7.26, 8.49, 28.57], [-6.56, 10.58, 27.95], [-4.68, 9.27, 27.82], [-4.18, 7.13, 27.24], [-8.73, 9.37, 27.1], [-6.37, 8.31, 26.49], [-8.29, 7.14, 26.53], [-5.7, 10.75, 25.89], [-10.21, 8.43, 37.72], [2.7, 10.6, 37.15], [4.57, 9.34, 37.16], [5.06, 7.19, 36.51], [-11.86, 9.33, 36.33], [2.92, 8.43, 35.58], [-5.16, 15.86, 35.83], [-2.61, 1.92, 35.07], [5.16, 8.48, 34.71], [-0.4, 1.87, 34.12], [-10.93, 9.3, 34.14], [-4.16, 15.92, 33.47], [3.58, 9.35, 33.22], [-6.35, 17.18, 32.58], [4.16, 7.11, 32.59], [0.49, 1.92, 32.02], [-10.34, 8.48, 31.63], [2.7, 10.61, 31.07], [4.56, 9.3, 31.05], [-7.25, 15.91, 30.42], [-11.89, 9.37, 30.17], [2.93, 8.43, 29.51], [-5.12, 15.88, 29.48], [-2.6, 1.93, 28.96], [5.15, 8.51, 28.6], [-0.37, 1.89, 27.96], [-10.89, 9.36, 27.62], [-4.22, 15.91, 27.28], [3.65, 9.42, 27.13], [-6.44, 17.07, 26.52], [4.13, 7.09, 26.61], [4.89, 9.63, 25.15], [-4.02, 4.05, 37.72], [-3.49, 14.97, 37.15], [-1.61, 13.72, 37.16], [-1.13, 11.57, 36.51], [-5.68, 4.96, 36.33], [-3.27, 12.8, 35.58], [1.03, 11.48, 35.83], [-8.8, 6.3, 35.07], [-1.03, 12.86, 34.71], [-6.58, 6.24, 34.12], [-4.75, 4.93, 34.14], [2.03, 11.55, 33.47], [-2.6, 13.73, 33.22], [-0.17, 12.8, 32.58], [-2.03, 11.49, 32.59], [-5.7, 6.29, 32.02], [-4.15, 4.1, 31.63], [-3.5, 14.99, 31.05], [-1.64, 13.68, 31.05], [-1.06, 11.53, 30.43], [-5.7, 4.98, 30.19], [-3.28, 12.79, 29.52], [1.08, 11.48, 29.54], [-8.84, 6.31, 28.94], [-1.07, 12.85, 28.61], [-6.61, 6.25, 28.13], [-4.68, 4.94, 27.9], [2.05, 11.55, 27.43], [-2.56, 13.76, 27.13], [-0.18, 12.74, 26.57], [-2.06, 11.54, 26.58], [-5.95, 6.12, 26.07]], "relaxed_positions_A": [[1.77, 5.19, 7.15], [5.5, 8.12, 7.12], [-7.15, 9.62, 7.08], [-8.4, 13.95, 7.2], [-7.93, 11.72, 7.35], [-1.78, 7.34, 7.35], [-5.81, 12.05, 7.49], [2.1, 3.13, 7.42], [-0.42, 5.6, 7.31], [-4.99, 9.95, 7.5], [-0.76, 8.65, 8.68], [4.45, 6.7, 8.7], [2.08, 6.52, 8.82], [-0.49, 2.3, 8.97], [-1.51, 4.33, 8.94], [-7.76, 8.74, 9.0], [-5.69, 15.15, 9.11], [-8.32, 10.93, 9.35], [-10.67, 10.77, 9.28], [-5.51, 8.86, 9.35], [-1.33, 7.49, 10.7], [-5.69, 12.04, 10.74], [-8.27, 14.42, 10.72], [-0.48, 5.33, 10.83], [1.74, 5.74, 10.92], [-4.46, 10.14, 10.91], [2.07, 3.52, 10.98], [0.83, 7.92, 11.07], [-11.51, 9.54, 11.08], [-7.92, 12.19, 11.14], [3.95, 8.74, 12.43], [-4.83, 13.26, 12.51], [-2.35, 6.8, 12.52], [-8.54, 10.62, 12.65], [-7.73, 15.31, 12.75], [1.55, 2.19, 12.75], [-0.74, 2.5, 12.84], [2.35, 6.32, 12.97], [1.74, 8.61, 12.99], [-7.04, 13.13, 13.07], [-4.45, 9.71, 14.41], [2.24, 3.55, 14.48], [-0.86, 5.19, 14.49], [-11.36, 9.63, 14.57], [-1.74, 7.38, 14.64], [-7.93, 11.76, 14.64], [0.49, 7.81, 14.72], [5.18, 7.49, 14.8], [-6.68, 9.86, 14.81], [1.35, 5.61, 14.88], [-6.93, 13.05, 16.22], [1.35, 2.32, 16.3], [-4.1, 10.89, 16.31], [2.6, 6.7, 16.44], [-7.73, 8.75, 16.54], [-1.55, 4.38, 16.54], [-8.79, 10.8, 16.63], [-2.08, 6.61, 16.76], [-7.54, 15.18, 16.78], [0.74, 4.45, 16.86], [-7.54, 11.89, 18.19], [0.49, 7.64, 18.27], [-11.36, 10.02, 18.28], [-6.68, 9.69, 18.36], [-4.45, 10.12, 18.43], [1.74, 5.74, 18.43], [5.18, 7.87, 18.5], [-5.33, 12.31, 18.59], [-8.43, 13.95, 18.6], [-1.74, 7.79, 18.67], [0.84, 4.34, 20.0], [-7.93, 8.89, 20.12], [-8.55, 11.2, 20.14], [-5.43, 15.0, 20.26], [-10.81, 10.91, 20.38], [-7.73, 15.28, 20.3], [2.36, 6.87, 20.39], [-3.88, 10.7, 20.55], [-1.35, 4.23, 20.56], [-10.14, 8.73, 20.63], [1.74, 5.29, 21.98], [5.33, 7.86, 22.09], [-7.12, 9.66, 22.13], [-8.27, 13.95, 22.07], [-7.98, 11.77, 22.32], [-1.71, 7.36, 22.2], [-5.69, 12.24, 22.39], [1.98, 3.05, 22.5], [-0.51, 5.44, 22.42], [-4.9, 10.04, 22.42], [-0.53, 8.79, 23.27], [4.41, 6.64, 23.78], [2.23, 6.62, 23.61], [-0.69, 2.0, 24.14], [-4.41, 13.0, 24.14], [-7.89, 8.78, 24.12], [-5.65, 14.99, 24.22], [-8.42, 11.17, 24.52], [-10.76, 10.71, 24.56], [-5.75, 9.53, 24.83], [-1.32, 13.94, 7.15], [-3.78, 8.12, 7.12], [2.13, 9.62, 7.08], [-5.31, 5.2, 7.2], [1.35, 11.72, 7.35], [-4.88, 16.09, 7.35], [-2.71, 3.3, 7.49], [-1.0, 11.88, 7.42], [-3.51, 14.35, 7.31], [4.29, 9.95, 7.5], [-10.04, 8.65, 8.68], [-4.83, 6.7, 8.7], [-7.2, 6.52, 8.82], [-3.58, 11.05, 8.97], [-4.6, 13.08, 8.94], [1.52, 8.74, 9.0], [-2.59, 6.4, 9.11], [0.96, 10.93, 9.35], [-1.39, 10.77, 9.28], [3.77, 8.86, 9.35], [-4.43, 16.24, 10.7], [-2.6, 3.29, 10.74], [-5.17, 5.67, 10.72], [-3.57, 14.08, 10.83], [-7.54, 5.74, 10.92], [-1.36, 1.39, 10.91], [-1.02, 12.27, 10.98], [-8.45, 7.92, 11.07], [-2.23, 9.54, 11.08], [-4.82, 3.44, 11.14], [-5.33, 8.74, 12.43], [-1.74, 4.51, 12.51], [-5.45, 15.55, 12.52], [0.74, 10.62, 12.65], [-4.64, 6.56, 12.75], [-1.55, 10.94, 12.75], [-3.83, 11.25, 12.84], [-6.93, 6.32, 12.97], [-7.54, 8.61, 12.99], [-3.95, 4.38, 13.07], [-1.35, 0.96, 14.41], [-0.86, 12.3, 14.48], [-3.95, 13.94, 14.49], [-2.08, 9.63, 14.57], [-4.83, 16.13, 14.64], [1.35, 11.76, 14.64], [-8.79, 7.81, 14.72], [-4.1, 7.49, 14.8], [2.6, 9.86, 14.81], [-7.93, 5.61, 14.88], [-3.83, 4.3, 16.22], [-1.74, 11.07, 16.3], [-1.01, 2.14, 16.31], [-6.68, 6.7, 16.44], [1.55, 8.75, 16.54], [-4.64, 13.13, 16.54], [0.49, 10.8, 16.63], [-5.18, 15.36, 16.76], [-4.45, 6.43, 16.78], [-2.35, 13.2, 16.86], [-4.45, 3.14, 18.19], [-8.79, 7.64, 18.27], [-2.08, 10.02, 18.28], [2.6, 9.69, 18.36], [-1.35, 1.37, 18.43], [-7.54, 5.74, 18.43], [-4.1, 7.87, 18.5], [-2.24, 3.56, 18.59], [-5.33, 5.2, 18.6], [-11.02, 7.79, 18.67], [-2.24, 13.13, 20.03], [1.32, 8.87, 20.09], [0.74, 11.18, 20.11], [-2.36, 6.24, 20.23], [-1.55, 10.94, 20.34], [-4.64, 6.56, 20.29], [-6.89, 6.88, 20.37], [-0.74, 1.96, 20.52], [-4.45, 13.0, 20.6], [-0.91, 8.74, 20.56], [-7.49, 5.36, 21.99], [-3.95, 7.97, 22.12], [2.22, 9.58, 22.04], [-5.05, 5.24, 22.15], [1.36, 11.72, 22.26], [-4.8, 16.14, 22.3], [-2.54, 3.42, 22.38], [-0.91, 11.87, 22.38], [-3.52, 14.24, 22.44], [4.37, 9.94, 22.29], [-10.04, 8.88, 23.62], [-4.81, 6.74, 23.76], [-6.94, 6.99, 23.37], [-3.45, 11.09, 23.64], [-1.48, 4.43, 24.14], [1.5, 8.57, 24.13], [-2.48, 6.56, 24.37], [1.04, 10.9, 24.4], [-1.42, 10.54, 24.11], [3.82, 8.87, 24.24], [2.21, 8.43, 37.88], [-3.44, 10.6, 37.31], [-1.57, 9.35, 37.32], [-1.08, 7.2, 36.67], [0.56, 9.34, 36.49], [-3.22, 8.43, 35.74], [1.07, 7.11, 35.99], [-2.57, 10.68, 35.23], [-0.99, 8.49, 34.87], [-0.35, 10.62, 34.28], [1.49, 9.31, 34.3], [2.08, 7.18, 33.63], [-2.56, 9.36, 33.38], [-0.12, 8.43, 32.74], [-1.98, 7.12, 32.75], [0.54, 10.67, 32.18], [2.08, 8.48, 31.79], [-3.46, 10.61, 31.19], [-1.59, 9.3, 31.19], [-1.0, 7.17, 30.57], [0.53, 9.36, 30.31], [-3.22, 8.44, 29.64], [1.13, 7.14, 29.67], [-2.59, 10.64, 29.06], [-1.03, 8.47, 28.66], [-0.36, 10.61, 28.18], [1.52, 9.3, 28.0], [2.05, 7.19, 27.44], [-2.49, 9.39, 27.17], [-0.16, 8.45, 26.58], [-2.19, 7.09, 26.07], [0.7, 10.76, 26.05], [-3.98, 12.81, 37.88], [2.74, 6.23, 37.31], [-7.75, 13.72, 37.32], [-7.27, 11.57, 36.67], [-5.63, 13.71, 36.49], [-9.41, 12.81, 35.74], [-5.12, 11.49, 35.99], [3.62, 6.3, 35.23], [-7.17, 12.86, 34.87], [-6.54, 15.0, 34.28], [-4.7, 13.68, 34.3], [-4.11, 11.55, 33.63], [-8.75, 13.73, 33.38], [-6.31, 12.81, 32.74], [-8.17, 11.5, 32.75], [-5.65, 15.05, 32.18], [-4.11, 12.86, 31.79], [2.74, 6.25, 31.2], [-7.77, 13.67, 31.18], [-7.21, 11.52, 30.54], [-5.66, 13.73, 30.3], [-9.4, 12.82, 29.65], [-5.09, 11.48, 29.62], [3.6, 6.27, 29.08], [-7.2, 12.8, 28.67], [-6.55, 14.94, 28.18], [-4.67, 13.67, 27.97], [-4.15, 11.53, 27.43], [-8.66, 13.7, 27.21], [-6.32, 12.8, 26.56], [-8.25, 11.51, 26.21], [-5.78, 15.02, 25.94], [2.21, 4.06, 37.88], [-3.44, 6.23, 37.31], [-1.57, 4.97, 37.32], [-1.08, 2.82, 36.67], [0.56, 4.96, 36.49], [-3.22, 4.06, 35.74], [1.07, 2.74, 35.99], [-2.57, 6.3, 35.23], [-0.99, 4.11, 34.87], [-0.35, 6.25, 34.28], [1.49, 4.93, 34.3], [-10.3, 11.55, 33.63], [-2.56, 4.98, 33.38], [-0.12, 4.06, 32.74], [-1.98, 2.74, 32.75], [0.54, 6.3, 32.18], [2.08, 4.11, 31.79], [-3.45, 6.25, 31.19], [-1.58, 4.94, 31.19], [-1.0, 2.79, 30.56], [0.54, 4.99, 30.32], [-3.2, 4.08, 29.67], [1.12, 2.75, 29.59], [-2.56, 6.34, 29.05], [-0.99, 4.15, 28.73], [-0.32, 6.27, 28.23], [1.56, 4.92, 27.96], [-10.26, 11.57, 27.39], [-2.48, 5.08, 27.25], [-0.14, 4.13, 26.64], [-2.01, 2.88, 26.74], [0.39, 6.29, 26.09], [-3.98, 8.43, 37.88], [-9.63, 10.6, 37.31], [-7.75, 9.35, 37.32], [-7.27, 7.2, 36.67], [-5.63, 9.34, 36.49], [-9.41, 8.43, 35.74], [-5.12, 7.11, 35.99], [-8.76, 10.68, 35.23], [-7.17, 8.49, 34.87], [-6.54, 10.62, 34.28], [-4.7, 9.31, 34.3], [-4.11, 7.18, 33.63], [-8.75, 9.36, 33.38], [-6.31, 8.43, 32.74], [-8.17, 7.12, 32.75], [-5.65, 10.67, 32.18], [-4.11, 8.48, 31.79], [-9.64, 10.62, 31.17], [-7.79, 9.31, 31.18], [-7.21, 7.18, 30.58], [-5.66, 9.37, 30.3], [-9.44, 8.45, 29.62], [-5.07, 7.13, 29.66], [-8.78, 10.68, 29.02], [-7.23, 8.5, 28.71], [-6.53, 10.57, 28.06], [-4.63, 9.26, 27.96], [-4.11, 7.14, 27.39], [-8.69, 9.39, 27.21], [-6.36, 8.31, 26.61], [-8.25, 7.13, 26.69], [-5.64, 10.74, 25.99], [-10.17, 8.43, 37.88], [2.74, 10.6, 37.31], [4.62, 9.35, 37.32], [5.1, 7.2, 36.67], [-11.82, 9.34, 36.49], [2.96, 8.43, 35.74], [-5.12, 15.86, 35.99], [-2.57, 1.92, 35.23], [5.2, 8.49, 34.87], [-0.35, 1.87, 34.28], [-10.89, 9.31, 34.3], [-4.11, 15.93, 33.63], [3.63, 9.36, 33.38], [-6.31, 17.18, 32.74], [4.21, 7.12, 32.75], [0.54, 1.92, 32.18], [-10.3, 8.48, 31.79], [2.73, 10.62, 31.21], [4.61, 9.31, 31.2], [-7.2, 15.91, 30.57], [-11.84, 9.39, 30.3], [2.99, 8.44, 29.64], [-5.08, 15.89, 29.63], [-2.55, 1.94, 29.11], [5.2, 8.52, 28.74], [-0.31, 1.92, 28.08], [-10.86, 9.35, 27.8], [-4.19, 15.91, 27.38], [3.71, 9.45, 27.26], [-6.42, 17.06, 26.65], [4.16, 7.08, 26.73], [4.91, 9.6, 25.28], [-3.98, 4.06, 37.88], [-3.44, 14.98, 37.31], [-1.57, 13.72, 37.32], [-1.08, 11.57, 36.67], [-5.63, 4.96, 36.49], [-3.22, 12.81, 35.74], [1.07, 11.49, 35.99], [-8.76, 6.3, 35.23], [-0.99, 12.86, 34.87], [-6.54, 6.25, 34.28], [-4.7, 4.93, 34.3], [2.08, 11.55, 33.63], [-2.56, 13.73, 33.38], [-0.12, 12.81, 32.74], [-1.98, 11.5, 32.75], [-5.65, 6.3, 32.18], [-4.11, 4.11, 31.79], [-3.47, 15.0, 31.2], [-1.6, 13.69, 31.2], [-1.02, 11.53, 30.57], [-5.65, 4.98, 30.33], [-3.24, 12.79, 29.65], [1.12, 11.5, 29.68], [-8.81, 6.3, 29.09], [-1.03, 12.86, 28.75], [-6.59, 6.24, 28.27], [-4.63, 4.95, 28.05], [2.08, 11.57, 27.54], [-2.53, 13.76, 27.28], [-0.15, 12.75, 26.69], [-2.04, 11.57, 26.72], [-5.84, 6.12, 26.24]], "largest_force_eV_per_A": 0.045}, "notes_on_the_results": {"warnings": ["The joined cell has rearranged, moving an atom of Si in CoSi by 2.2 Å, and another search could end elsewhere.", "The crystals have begun to react or mix, and the values include that. These atoms have lost at least half of their shortest bonds to their own crystal, and are bonded to the other: 1 Si of CoSi (from Co to O)."]}, "run_times": ["structure search with the learned potential PET-MAD and D3 (392 atoms): 2,109 s on 16 vCPUs (AMD EPYC).", "r²SCAN+rVV10 potentials and edges of a bulk crystal in our DFT code (40 atoms): 15 s on 16 vCPUs (AMD EPYC).", "HSE06 band edges of a bulk crystal in our DFT code (40 atoms): 206 s on 60 vCPUs (AMD EPYC).", "r²SCAN+rVV10 relaxation of a slab in our DFT code, 5 runs (392 atoms): 13,275 to 18,472 s each on 60 vCPUs (Intel Xeon).", "r²SCAN+rVV10 single point of a slab in our DFT code, 2 runs (392 atoms): 4,783 to 10,381 s each on 60 vCPUs (AMD EPYC, Intel Xeon).", "r²SCAN+rVV10 relaxation of a slab in our DFT code, 2 runs (200 atoms): 3,001 to 3,075 s each on 16 vCPUs (Intel Xeon).", "r²SCAN+rVV10 single point of a slab in our DFT code, 2 runs (200 atoms): 1,546 to 1,627 s each on 16 vCPUs (Intel Xeon).", "r²SCAN+rVV10 relaxation of a slab in our DFT code (192 atoms): 368 s on 16 vCPUs (Intel Xeon).", "r²SCAN+rVV10 single point of a slab in our DFT code (192 atoms): 463 s on 16 vCPUs (Intel Xeon)."]}